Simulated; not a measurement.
{"film": "amorphous InGaZnO₄ (cooled at 3 K/ps)", "defect": "an added H₂ molecule", "series": "H₂ molecules in amorphous InGaZnO₄ (cooled at 3 K/ps), from site to site", "method": "Plane-wave PAW DFT in our DFT code, at the one k-point (¼, ¼, ¼) and at the film's own fixed lattice. r²SCAN found the structures, with the middle of a smooth cutoff at 330 eV in the searches and then at 540 eV. HSE06, DD-PBE0 and HISS are single points at those structures, at 510 eV. DD-PBE0 has 1/ε∞ = 0.275 of exact exchange, by the film's calculated ε∞, and HISS is a double range-separated hybrid. An even number of electrons was relaxed without spin, and then tested for a lower magnetic state in r²SCAN, but in the hybrids only at saddles with a narrow gap. \"HSE06, relaxed\" is no single point, but has each structure converged again in HSE06. At each charge DFT relaxed starting structures about the site, and for a full shell that stayed there a learned potential proposed more. The lowest form at the site was taken, which needn't be the lowest in the cell. Where hops were searched, it then settled, step by step, into any lower minimum that it reaches with its electrons kept, either over less than 0.2 eV or, if that minimum is no hop away, by a way no higher than its lowest hop. Values are for the settled form unless they say otherwise. Only intact H₂ was searched, and a split pair may lie lower. Its turning is treated as a harmonic vibration, which is crude in a wide void. A hop moves an O or H by over 1.5 Å to another site, or changes what an H is bonded to. It keeps any trapped electrons at every minimum and saddle on its way, and in r²SCAN has a barrier back of at least 0.15 eV. Its barrier is r²SCAN's highest saddle over the start, with no zero-point energy or correction for images. Where it has several, those within 0.1 eV of that one were tested too, and some lower ones, as where its prefactor is large. Its rate adds the waiting time over any of them that lengthens the wait by a quarter or more in some method. An untested one may still be the slowest. A rate is along that one way, and counts no time in any minimum but the start. A hop's end may fall further. A single hop may be undone, so these aren't the activation energies of diffusion. Climbing-image nudged elastic bands (NEBs) ran towards the likeliest neighbouring minima. A saddle was sought at each hump, and any that converged was relaxed down both sides, until saddles, or NEBs with no hump, joined the two ends, or a few rounds had run. The lowest hops found are given, with each sort of end in turn. Rates are from harmonic transition-state theory with quantum modes and no thermal expansion, times Skodje and Truhlar's tunnelling factor for a parabolic barrier. A prefactor is one saddle's rate divided by exp(−barrier/kT), so it includes the zero-point energy, which the barrier leaves out. Every method's rate has r²SCAN's prefactor, in which any other mode within 15 cm⁻¹ of zero counts as 15. The modes are the whole cell's, at the lower cutoff. Structures and charges are r²SCAN's. In, Ga and Zn count as bonded to O within 2.65, 2.35 and 2.5 Å, and to H within 2.45, 2.2 and 2.25. A bond to O is broken or made if it passes that by 0.15 Å on both sides. Coordinates are in Å from the O, the vacant site, the H or the middle of two H.", "film's_making": "The film is modelled by 8 cubic, periodic and stoichiometric cells of 168 atoms, with no surface and no hydrogen of their own. A learned potential cooled each from a melt, at 3 K/ps from 1,900 to 700 K, at no pressure. r²SCAN relaxed the cells to zero pressure, though a cube keeps a shear stress of about 1 GPa, and aged them: it put a vacancy (neutral, and +2) or a proton at each O, or a hydride beside each metal atom, relaxed, undid that and relaxed again, and kept any form that was over 0.04 eV lower with no O–O or metal–metal bond. A wider search can still find lower ones. A sputtered or ALD film isn't made so, and its structure may differ.", "known_errors": "At 34 sites r²SCAN's search was repeated with twice the effort and another seed. Of their 50 lowest barriers, 37 stayed within 0.05 eV. The rest moved by a median of 24%, and three several-fold, mostly as the defect began in another form. At the full cutoff and with opposite finite differences, 12 hops' r²SCAN prefactors moved by 0.08 of a decade (root mean square; 20%), but the harmonic approximation itself wasn't tested. Converged again in cells eight times as large, in r²SCAN at the lower cutoff, 61 barriers moved by 0.10 eV (root mean square; 12% of their mean), and most where the defect rearranges the film widely. Nine more had saddles whose filled level lay over r²SCAN's conduction edge or within 0.3 eV of it, and at least four of those ionised. Even with their electrons kept at the defect, the nine fell by 25% on average (17% in HSE06 at those structures), and two by over 75%. At the same structures, 31 r²SCAN barriers differed in VASP by 0.05 eV (root mean square; 6%). Against the RPA at the same structures, 36 barriers of defects with H were on average 12% lower in r²SCAN, and 7 to 8% in HSE06 and DD-PBE0, while HISS's scattered by 12%. For 24 of bare vacancies, the root mean square difference was 5% in HSE06 and DD-PBE0, 10% in r²SCAN and 14% in HISS.", "lab_check": "We found no measured barrier or rate that is known to be this defect's, so these values are unchecked. Models of films' anneals and transistors' drift that were built on like calculations have missed their tests against measurements.", "cell": {"atoms": "In24 Ga24 Zn24 O96", "side_Å": 12.8, "film's_density_g/cm³": 5.88}, "site": "cell 8, site 78, an O that was chosen beside its cell's widest void", "charges": [{"charge": "0", "start": {"hydrogen_is": "H₂", "hydrogen": [{"nearest_O_Å": 2.137, "other_H_Å": 0.752, "Bader_charge_e": 0.02}, {"nearest_O_Å": 2.399, "its_metals": "Zn at 2.22 Å (5 O)", "other_H_Å": 0.752, "Bader_charge_e": -0.03}]}, "search": "33 relaxations at neighbouring places, 29 NEBs and 28 saddles", "hops": [{"hop": "from H₂ to one H on metal and a hydroxyl", "saddles_on_the_way": 1, "H_moves_Å": [1.57, 1.36], "film's_change": {"furthest_move": "O by 0.92 Å", "move_over_0.5_Å": "1 O and 1 Zn", "bonds_broken": "1 In–O and 1 Zn–O", "bonds_made": "1 Zn–O"}, "saddle": {"its_unstable_mode_moves_most": "H", "hydrogen": [{"nearest_O_Å": 1.33, "next_O_Å": 2.49, "between_those_O_Å": 2.81, "nearest_O's_metals": "Zn at 2.02 Å (5 O), In at 2.12 Å (6 O), In at 2.15 Å (6 O)", "other_H_Å": 0.916, "Bader_charge_e": 0.36}, {"nearest_O_Å": 2.246, "its_metals": "In at 1.94 Å (5 O)", "other_H_Å": 0.916, "Bader_charge_e": -0.34}], "atoms_within_3.5_Å_of_the_moving_H_xyz": "H 0.00 0.00 0.00; H -0.60 0.24 -0.65; O 0.86 -0.36 0.95; In -0.06 1.78 -1.69; O 1.88 0.94 -1.34; Zn 0.76 -2.36 0.74; In 2.05 1.40 0.93; O -1.82 1.20 1.58; In -0.31 -0.05 2.72; O 0.27 2.74 0.35; O -1.05 -1.93 1.70; Ga 2.74 -0.72 -1.21; O -2.37 -0.22 -2.06; O 1.46 -1.76 -2.20", "imaginary_wavenumber_cm⁻¹": 621}, "end": {"hydrogen_is": "one H on metal and a hydroxyl", "hydrogen": [{"nearest_O_Å": 1.016, "next_O_Å": 2.53, "between_those_O_Å": 2.78, "nearest_O's_metals": "Zn at 2.08 Å (5 O), In at 2.18 Å (6 O), In at 2.21 Å (6 O)", "other_H_Å": 1.357, "Bader_charge_e": 0.56}, {"nearest_O_Å": 2.36, "its_metals": "In at 1.78 Å (5 O)", "other_H_Å": 1.357, "Bader_charge_e": -0.4}]}, "end_over_the_start_eV": {"r²SCAN": 0.14, "HSE06": 0.01, "DD-PBE0": 0.0, "HISS": -0.04, "HSE06, relaxed": 0.0}, "barrier_eV": {"r²SCAN": 0.32, "HSE06": 0.3, "DD-PBE0": 0.31, "HISS": 0.32, "HSE06, relaxed": 0.3}, "barrier's_range_across_methods": {"eV": 0.02, "percent_of_their_mean": 7}, "zero-point_change_eV": -0.03, "rates": {"100 °C": {"prefactor_THz": 15.0, "log10_of_the_rate_per_second": {"r²SCAN": 8.8, "HSE06": 9.1, "DD-PBE0": 9.1, "HISS": 8.9, "HSE06, relaxed": 9.1}, "range_in_decades": 0.3, "H's_rate_over_D's": 2.1}, "250 °C": {"prefactor_THz": 9.4, "log10_of_the_rate_per_second": {"r²SCAN": 9.9, "HSE06": 10.1, "DD-PBE0": 10.0, "HISS": 9.9, "HSE06, relaxed": 10.0}, "range_in_decades": 0.2, "H's_rate_over_D's": 2.0}, "400 °C": {"prefactor_THz": 6.8, "log10_of_the_rate_per_second": {"r²SCAN": 10.4, "HSE06": 10.6, "DD-PBE0": 10.5, "HISS": 10.5, "HSE06, relaxed": 10.6}, "range_in_decades": 0.2, "H's_rate_over_D's": 1.8}}}, {"hop": "from H₂ to one H on metal and a hydroxyl", "saddles_on_the_way": 1, "H_moves_Å": [0.54, 1.27], "film's_change": {"furthest_move": "O by 0.63 Å", "move_over_0.5_Å": "1 O", "bonds_broken": "1 In–O"}, "saddle": {"its_unstable_mode_moves_most": "H", "hydrogen": [{"nearest_O_Å": 2.219, "its_metals": "Zn at 1.79 Å (5 O)", "other_H_Å": 0.979, "Bader_charge_e": -0.36}, {"nearest_O_Å": 1.269, "next_O_Å": 2.5, "between_those_O_Å": 2.69, "nearest_O's_metals": "In at 2.07 Å (6 O), In at 2.09 Å (6 O), Zn at 2.24 Å (5 O)", "other_H_Å": 0.979, "Bader_charge_e": 0.37}], "atoms_within_3.5_Å_of_the_moving_H_xyz": "H 0.00 0.00 0.00; H -0.38 -0.55 -0.72; O 0.63 0.35 1.05; Zn 0.20 -1.77 0.46; O -1.50 -1.19 1.60; O 1.36 1.61 -1.43; Ga 2.39 0.01 -1.40; In -0.71 0.69 2.61; In 1.64 2.14 0.82; O 2.33 -1.58 -0.33; O 1.31 -1.03 -2.58; O -2.16 1.89 1.37; In -0.41 2.60 -1.95; O -2.49 0.59 -2.13; O -0.11 3.46 0.17; O -2.14 -2.56 -0.96", "imaginary_wavenumber_cm⁻¹": 1021}, "end": {"hydrogen_is": "one H on metal and a hydroxyl", "hydrogen": [{"nearest_O_Å": 2.456, "its_metals": "Zn at 1.62 Å (5 O)", "other_H_Å": 1.575, "Bader_charge_e": -0.44}, {"nearest_O_Å": 0.987, "next_O_Å": 2.46, "between_those_O_Å": 2.83, "nearest_O's_metals": "In at 2.09 Å (6 O), In at 2.12 Å (6 O), Zn at 2.37 Å (5 O)", "other_H_Å": 1.575, "Bader_charge_e": 0.57}]}, "end_over_the_start_eV": {"r²SCAN": 0.51, "HSE06": 0.44, "DD-PBE0": 0.43, "HISS": 0.46, "HSE06, relaxed": 0.43}, "barrier_eV": {"r²SCAN": 0.78, "HSE06": 0.76, "DD-PBE0": 0.77, "HISS": 0.84, "HSE06, relaxed": 0.75}, "barrier's_range_across_methods": {"eV": 0.08, "percent_of_their_mean": 11}, "zero-point_change_eV": -0.05, "rates": {"100 °C": {"prefactor_THz": 61.0, "log10_of_the_rate_per_second": {"r²SCAN": 3.2, "HSE06": 3.5, "DD-PBE0": 3.4, "HISS": 2.5, "HSE06, relaxed": 3.6}, "range_in_decades": 1.1, "H's_rate_over_D's": 3.3}, "250 °C": {"prefactor_THz": 26.0, "log10_of_the_rate_per_second": {"r²SCAN": 5.9, "HSE06": 6.1, "DD-PBE0": 6.0, "HISS": 5.3, "HSE06, relaxed": 6.1}, "range_in_decades": 0.8, "H's_rate_over_D's": 2.5}, "400 °C": {"prefactor_THz": 16.0, "log10_of_the_rate_per_second": {"r²SCAN": 7.4, "HSE06": 7.5, "DD-PBE0": 7.5, "HISS": 6.9, "HSE06, relaxed": 7.6}, "range_in_decades": 0.6, "H's_rate_over_D's": 2.2}}}, {"hop": "H₂ moves to another place", "saddles_on_the_way": 1, "H_moves_Å": [4.38, 4.67], "film's_change": {"furthest_move": "O by 0.97 Å", "move_over_0.5_Å": "1 O and 1 Zn", "bonds_broken": "1 In–O and 1 Zn–O", "bonds_made": "1 In–O and 1 Zn–O"}, "saddle": {"its_unstable_mode_moves_most": "H", "hydrogen": [{"nearest_O_Å": 1.836, "other_H_Å": 0.749, "Bader_charge_e": 0.05}, {"nearest_O_Å": 1.918, "its_metals": "Ga at 2.19 Å (4 O)", "other_H_Å": 0.749, "Bader_charge_e": -0.08}], "atoms_within_3.5_Å_of_the_moving_H_xyz": "H 0.00 0.00 0.00; H 0.65 0.33 -0.17; O -0.65 -0.47 1.75; Ga -0.46 1.40 1.62; O 1.17 0.77 -1.88; Ga 0.55 -1.97 1.19; Ga 0.95 -1.12 -1.89; Zn -0.13 2.27 -1.36; O 1.34 -2.31 -0.55; O -1.07 2.51 0.27; In -2.44 -1.27 0.81; O 1.34 1.94 1.68; O 2.06 -1.11 1.89; O -0.71 -2.04 -2.13; O -1.08 -2.87 0.55; O -2.51 0.79 -1.70; O -3.23 0.62 1.14", "imaginary_wavenumber_cm⁻¹": 318}, "end": {"hydrogen_is": "H₂", "hydrogen": [{"nearest_O_Å": 2.15, "its_metals": "In at 2.41 Å (5 O)", "other_H_Å": 0.751, "Bader_charge_e": -0.08}, {"nearest_O_Å": 1.878, "other_H_Å": 0.751, "Bader_charge_e": 0.05}]}, "end_over_the_start_eV": {"r²SCAN": 0.49, "HSE06": 0.45, "DD-PBE0": 0.43, "HISS": 0.38, "HSE06, relaxed": 0.45}, "barrier_eV": {"r²SCAN": 1.49, "HSE06": 1.48, "DD-PBE0": 1.48, "HISS": 1.54, "HSE06, relaxed": 1.46}, "barrier's_range_across_methods": {"eV": 0.09, "percent_of_their_mean": 6}, "zero-point_change_eV": 0.01, "rates": {"100 °C": {"prefactor_THz": 17.0, "log10_of_the_rate_per_second": {"r²SCAN": -6.9, "HSE06": -6.7, "DD-PBE0": -6.8, "HISS": -7.6, "HSE06, relaxed": -6.4}, "range_in_decades": 1.2, "H's_rate_over_D's": 1.2}, "250 °C": {"prefactor_THz": 20.0, "log10_of_the_rate_per_second": {"r²SCAN": -1.0, "HSE06": -0.9, "DD-PBE0": -1.0, "HISS": -1.6, "HSE06, relaxed": -0.7}, "range_in_decades": 0.8, "H's_rate_over_D's": 1.3}, "400 °C": {"prefactor_THz": 22.0, "log10_of_the_rate_per_second": {"r²SCAN": 2.2, "HSE06": 2.3, "DD-PBE0": 2.2, "HISS": 1.8, "HSE06, relaxed": 2.4}, "range_in_decades": 0.6, "H's_rate_over_D's": 1.3}}}]}], "note_on_the_runs": "A run of rough relaxations has up to four, with the time of all and the steps of the longest.", "run_times": ["rough r²SCAN relaxations of a search, in our DFT code, 9 runs (170 atoms): 107 to 529 s each on 8 vCPUs (AMD EPYC, Intel Xeon).", "rough r²SCAN bands, with their saddles and descents, in our DFT code, 29 runs (170 atoms): 130 to 1,820 s each on 8 vCPUs (AMD EPYC, Intel Xeon).", "r²SCAN saddle search and single point, in our DFT code, 3 runs (170 atoms): 261 to 293 s each on 8 vCPUs (AMD EPYC).", "single points in HSE06, DD-PBE0, HISS, with the search for lower states, in our DFT code, 6 runs (170 atoms): 37 to 55 s each on one H200.", "HSE06 saddle search and single point, in our DFT code, 3 runs (170 atoms): 27 to 101 s each on one H200.", "r²SCAN relaxation and single point, in our DFT code, 3 runs (170 atoms): 218 to 348 s each on 8 vCPUs (AMD EPYC, Intel Xeon).", "HSE06 relaxation and single point, in our DFT code, 3 runs (170 atoms): 21 to 26 s each on one H200.", "the whole cell's rough r²SCAN force constants, by finite differences, in our DFT code, 4 runs (170 atoms): 169 to 429 s each on one H200."]}